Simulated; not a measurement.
{"formula": "V2MnGe", "space_group": "Ama2", "property": "plasma frequency and Fermi velocity", "method": {"name": "r²SCAN", "program": "The DFT code and BoltzTraP2 26.3.1", "known_error": "In our tests on 28 metals, its plasma frequencies missed the measured ones by 13% in the median and were mostly too high, most of all in the magnets Fe and FeSn, at 1.7 and 2.6 times the measured."}, "notes": ["BoltzTraP2 interpolated the bands from 777 irreducible k-points. The sums over the Fermi surface are at 300 K, without spin–orbit coupling. The plasma frequency is Drude's, unscreened. All electrons are taken to have one mean free path λ, which isn't calculated. Correlations that make electrons heavier are left out.", "These are the figures of the magnetic order that is given, and can change much with that order.", "The remaining notes are on the crystal's structure and ground state.", "r²SCAN can give a metal moments that are too large, or that the real one lacks, and can choose the wrong order."], "values": {"plasma_frequency_eV": 2.18, "rms_fermi_velocity_1e5_m_per_s": 2.5, "resistivity_times_mean_free_path_1e-16_ohm_m2": 28.1, "lowest_plasma_frequency_eV": 1.99, "highest_plasma_frequency_eV": 2.48, "resistivity_times_mean_free_path_along_best_axis_1e-16_ohm_m2": 24.6, "resistivity_times_mean_free_path_along_worst_axis_1e-16_ohm_m2": 31.2, "spin_polarisation_of_current_percent": 33}, "structure": {"cell": {"a": 4.693, "b": 6.672, "c": 6.641}, "sites": [["V", "4a", 0, 0, 0], ["V", "4b", 0.25, 0.122, 0.3741], ["Mn", "4b", 0.25, 0.3748, 0.1224], ["Ge", "4b", 0.25, 0.2477, 0.749]], "relaxed_in": "r²SCAN", "starting_structure": "a guess, made by putting other elements into another crystal's structure, and relaxing or resizing it with learned potentials"}, "ground_state": {"method": "r²SCAN", "program": "dft", "energy_above_hull_meV_per_atom": 14, "magnetic_order": "ferrimagnetic"}, "notes_on_the_results": {"notes": ["The plasma frequency is 2.48 eV along a, 2.04 along c and 1.99 along b, with a root mean square of 2.18.", "The resistivity times λ is 24.6 × 10⁻¹⁶ Ω m² along a, 29.3 along c and 31.2 along b, with a harmonic mean of 28.1.", "The mean plasma frequency is 1.78 eV for the majority spin and 1.26 eV for the minority spin, which add in squares. In these sums the two spins have 0.22 and 0.16 states per eV and atom, with root-mean-square velocities of 2.65 and 2.26 × 10⁵ m/s. With one relaxation time, the current's spin polarisation is 33%, in favour of the majority spin."]}, "run_times": {"this_property": ["r²SCAN single point with band energies, 5 runs (8 atoms, 864 k-points, spin-polarised): from 19 s (bands at 124 k-points) to 43 s (bands at 777 k-points) on 16 vCPUs, summing to 2.7 min.", "BoltzTraP2, band interpolation and Boltzmann transport, 3 runs (8 atoms, 14 bands): from 6 s (124 irreducible k-points) to 8 s (777 irreducible k-points) on 4 vCPUs (AMD EPYC), summing to 20 s.", "Together these used 45 vCPU-minutes."]}}